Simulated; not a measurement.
{"material": "F-43m CdTe(111)B on P-3m1 BaMg₂Sb₂(0001)", "family": "junctions of semiconductors and insulators", "design": {"substrate": "BaMg2Sb2", "film": "CdTe", "fit": 1}, "method": "One abrupt interface between two stoichiometric slabs in vacuum, at 0 K, with the film strained to the substrate. Indices are on the axes of each space group's standard setting. Each crystal was relaxed beforehand in r²SCAN+rVV10 in VASP. The learned potential PET-MAD ranked its faces and endings, and with D3 chose the arrangement, and but for magnetic metals and some other magnets set the film's thinning and inner displacements and each slab's far face, which DFT holds as they are. r²SCAN+rVV10 in our DFT code (PAW, 480 eV, dipole correction) relaxed up to 6 Å on each side of the interface, and the same atoms of each slab alone, for up to three pairs of endings. The values are those of the pair with the highest work of separation less the cost of its two cuts, which is the potential's less what the bare slabs gain in DFT. Band edges are those of the unstrained bulk crystals in HSE06, plus any spin–orbit shift from r²SCAN in VASP, lined up by the atoms' potentials in each slab's middle, and followed to the interface along any field there.", "check_against_measurements": {"summary": "The valence offsets were compared with published measurements on 103 pairs, whatever face was measured, and the conduction offsets on 40, many of them derived from measured gaps. They were 0.91 and 0.93 eV off (root mean square). Half of the valence offsets were within 0.38 eV, but 19 missed by over 1 eV, and the worst by 3.9 eV. Sorted afterwards, those with a face that is said to be made neutral by a partly filled plane, or with a warning of a field, did no better than predicting no change, and those with a gap of over 6 eV were about 1.2 eV off. The work and the dipole are unchecked. About a fifth of the library was added after this comparison: most of its magnets, ordered alloys and semimetals, every crystal of over 24 atoms, and those with Pr, Nd or a noble gas.", "properties": {"valence offset": {"bar": "missed, with a mean error in a change of 0.92 eV, against a bar of 0.35 and 1.76 for predicting no change", "least_change_taken_as_resolved": "0.95 eV"}, "conduction offset": {"bar": "missed, with a mean error in a change of 0.70 eV, against a bar of 0.35 and 1.42 for predicting no change", "least_change_taken_as_resolved": "0.95 eV"}}}, "known_limit": "Our DFT code often warns that a k-mesh, which is shifted off Γ, lacks the crystal's symmetry. For 107 bulk crystals with that warning, the HSE06 gaps were within 0.1 eV of VASP's. Its effect on the slabs is untested.", "warnings": ["Nothing tests how far the two crystals would react in time, or whether this interface could be grown. Other faces, endings or oxygen contents can give very different values."], "caution": "Some of these results are doubtful; see the notes after them.", "substrate": {"formula": "BaMg2Sb2", "space_group": "P-3m1", "lattice_lengths_A": [4.776, 4.776, 8.149], "face": "(0001)", "cells_in_the_ending": 1, "outer_planes_before_relaxing": "Mg, Sb at 0.9 Å", "on_the_relaxed_bare_face": "each element's outermost atom lies at a depth of 0.0 Å for Mg, 0.5 Å for Sb and 2.8 Å for Ba", "hse06_gap_eV": 1.17, "r2scan_rvv10_gap_without_spin_orbit_coupling_eV": 1.16, "spin_orbit_coupling_included": true, "bare_ionisation_energy_eV": 4.18, "bare_electron_affinity_eV": 3.02}, "film": {"formula": "CdTe", "space_group": "F-43m", "lattice_lengths_A": [6.527, 6.527, 6.527], "face": "(111)B", "cells_in_the_ending": 4, "outer_planes_before_relaxing": "Cd, Te₄ at 2.8 Å", "on_the_relaxed_bare_face": "each element's outermost atom lies at a depth of 0.0 Å for Cd and 0.7 Å for Te", "note": "The lattice lengths are the unstrained crystal's, and the bare levels the strained film's.", "hse06_gap_eV": 1.29, "r2scan_rvv10_gap_without_spin_orbit_coupling_eV": 1.17, "spin_orbit_coupling_included": true, "bare_ionisation_energy_eV": 5.35, "bare_electron_affinity_eV": 4.06}, "fit": "4 cells of CdTe(111)B on 4 of BaMg₂Sb₂(0001), with [10-1] along [11-20], in 79.0 Å² and 108 atoms; the film is strained by +3.5% and +3.5% in the plane and −2.6% along its normal", "values": {"valence_offset_eV": -0.46, "conduction_offset_eV": -0.33, "work_of_separation_J_per_m2": 0.92, "shortest_distance_across_A": 2.77, "interface_dipole_eV": 0.71, "alignment": "staggered (type II), with the lower conduction edge in CdTe and the higher valence edge in BaMg₂Sb₂"}, "standard_errors": {}, "definitions": {"valence_offset_eV": "The film's valence edge less the substrate's.", "conduction_offset_eV": "The film's conduction edge less the substrate's.", "work_of_separation_J_per_m2": "The energy to part the interface into two relaxed slabs, with the film still strained.", "shortest_distance_across_A": "The shortest distance between an atom of the substrate and one of the film.", "interface_dipole_eV": "How far joining raises the film's levels against the substrate's, from where a common vacuum level puts them."}, "search": ["the learned potential PET-MAD, with D3's dispersion, relaxed 32 placings of 2 pairs of endings, and has a work of separation of 0.96 J/m² for this one", "BaMg₂Sb₂ ends, before relaxing and in one cell of its face, in Mg, Sb at 0.9 Å", "CdTe(111)B is made neutral by a partly filled outer plane, and ends, before relaxing and in 4 cells of its face, in Cd, Te₄ at 2.8 Å"], "other_endings": ["in the same DFT with CdTe ending in Te₃, Cd₄ at 0.9 Å, which ranks 0.65 J/m² behind: valence offset −1.56 eV, conduction offset −1.43 eV, dipole +0.16 eV and work of separation 0.40 J/m², with a bare ionisation energy of 5.91 eV for CdTe and Te–Mg nearest across (its joined cell's furthest atom, of Cd, moved 0.58 Å; less sure, for a field in a slab and charge in r²SCAN's own bands)"], "bonding": "shortest distance across 2.77 Å (Te–Mg, the film's atom first); contacts within 1.17 times their covalent radii and 0.7 Å of both atoms' shortest: Te–Mg 5.1 per nm² at 2.77–2.85 Å, Cd–Sb 3.8 per nm² at 2.95 Å, Cd–Mg 3.8 per nm² at 2.99 Å, Cd–Ba 1.3 per nm² at 3.55 Å", "structure": {"cell_A": [[9.552, 0.0, 0.0], [-4.776, 8.272, 0.0], [0.0, 0.0, 57.6]], "symbols": "Mg Sb Ba Sb Mg Mg Sb Ba Sb Mg Mg Sb Ba Sb Mg Mg Sb Ba Sb Mg Mg Sb Ba Sb Mg Mg Sb Ba Sb Mg Mg Sb Ba Sb Mg Mg Sb Ba Sb Mg Mg Sb Ba Sb Mg Mg Sb Ba Sb Mg Mg Sb Ba Sb Mg Mg Sb Ba Sb Mg Cd Cd Cd Te Te Te Te Cd Cd Cd Cd Te Te Te Te Cd Cd Cd Cd Te Te Te Te Cd Cd Cd Cd Te Te Te Te Cd Cd Cd Cd Te Te Te Te Cd Cd Cd Cd Te Te Te Te Cd", "substrate_atoms": 60, "positions_from_the_learned_potential_A": [[2.38, 1.38, 7.06], [-0.0, 2.76, 7.6], [0.0, 0.0, 9.9], [2.39, 1.38, 12.08], [0.0, 2.76, 12.96], [2.39, 1.38, 14.98], [0.0, 2.76, 15.86], [0.0, 0.0, 18.04], [2.39, 1.38, 20.23], [0.0, 2.76, 21.11], [2.39, 1.38, 23.13], [0.0, 2.76, 24.0], [0.0, 0.02, 26.23], [2.44, 1.34, 28.45], [-0.0, 2.75, 29.45], [-0.0, 5.52, 7.06], [-2.39, 6.89, 7.6], [-2.39, 4.14, 9.9], [0.0, 5.51, 12.08], [-2.39, 6.89, 12.96], [0.0, 5.51, 14.98], [-2.39, 6.89, 15.86], [-2.39, 4.14, 18.04], [0.0, 5.51, 20.23], [-2.39, 6.89, 21.11], [0.0, 5.51, 23.13], [-2.39, 6.89, 24.0], [-2.37, 4.12, 26.22], [-0.0, 5.56, 28.44], [-2.57, 6.78, 29.32], [7.16, 1.38, 7.06], [4.77, 2.76, 7.6], [4.78, 0.0, 9.9], [7.16, 1.38, 12.08], [4.78, 2.76, 12.96], [7.16, 1.38, 14.98], [4.78, 2.76, 15.86], [4.78, -0.0, 18.04], [7.16, 1.38, 20.23], [4.78, 2.76, 21.11], [7.16, 1.38, 23.13], [4.78, 2.76, 24.0], [-0.0, 8.27, 26.13], [7.12, 1.35, 28.44], [4.77, 2.97, 29.31], [4.77, 5.52, 7.06], [2.39, 6.89, 7.6], [2.39, 4.14, 9.9], [4.78, 5.51, 12.08], [2.39, 6.89, 12.96], [4.78, 5.51, 14.98], [2.39, 6.89, 15.86], [2.39, 4.14, 18.04], [4.78, 5.51, 20.23], [2.39, 6.89, 21.11], [4.78, 5.51, 23.13], [2.39, 6.89, 24.0], [2.36, 4.12, 26.23], [4.78, 5.51, 28.22], [2.58, 6.77, 29.31], [4.54, 2.61, 50.53], [-2.45, 7.05, 50.53], [0.12, 2.6, 50.53], [7.1, 4.09, 50.5], [0.11, 8.13, 50.54], [2.33, 4.3, 50.53], [4.54, 8.12, 50.53], [7.11, 4.1, 47.64], [-0.04, 8.23, 47.7], [2.33, 4.11, 47.7], [4.71, 8.23, 47.7], [-0.05, 5.47, 46.84], [7.11, 1.34, 46.84], [4.72, 5.47, 46.84], [2.33, 1.34, 46.84], [-0.05, 5.47, 44.0], [7.11, 1.34, 44.0], [4.72, 5.47, 44.0], [2.33, 1.34, 44.0], [2.33, 6.85, 43.17], [-0.05, 2.72, 43.17], [-2.44, 6.85, 43.17], [4.72, 2.72, 43.17], [2.33, 6.85, 40.33], [-0.05, 2.72, 40.33], [-2.44, 6.85, 40.33], [4.72, 2.72, 40.33], [4.72, 8.23, 39.5], [2.33, 4.1, 39.5], [-0.05, 8.23, 39.5], [7.11, 4.1, 39.5], [4.72, 8.23, 36.66], [2.33, 4.09, 36.66], [-0.05, 8.23, 36.66], [7.11, 4.09, 36.66], [2.34, 1.34, 35.85], [4.72, 5.47, 35.83], [7.11, 1.34, 35.85], [-0.06, 5.48, 35.85], [2.33, 1.36, 33.02], [4.7, 5.5, 33.01], [7.12, 1.37, 33.03], [-0.07, 5.49, 33.03], [4.72, 2.72, 32.13], [-2.45, 6.87, 32.14], [-0.05, 2.74, 32.22], [2.29, 6.89, 32.12], [0.03, 8.27, 29.72]], "relaxed_positions_A": [[2.38, 1.38, 7.06], [-0.0, 2.76, 7.6], [0.0, 0.0, 9.9], [2.39, 1.38, 12.08], [0.0, 2.76, 12.96], [2.39, 1.38, 14.98], [0.0, 2.76, 15.86], [0.0, 0.0, 18.04], [2.39, 1.38, 20.23], [0.0, 2.76, 21.11], [2.39, 1.38, 23.13], [0.0, 2.76, 24.0], [-0.0, 0.01, 26.2], [2.42, 1.35, 28.48], [-0.01, 2.75, 29.49], [-0.0, 5.52, 7.06], [-2.39, 6.89, 7.6], [-2.39, 4.14, 9.9], [0.0, 5.51, 12.08], [-2.39, 6.89, 12.96], [0.0, 5.51, 14.98], [-2.39, 6.89, 15.86], [-2.39, 4.14, 18.04], [0.0, 5.51, 20.23], [-2.39, 6.89, 21.11], [0.0, 5.51, 23.13], [-2.39, 6.89, 24.0], [-2.38, 4.13, 26.21], [-0.01, 5.56, 28.47], [-2.58, 6.78, 29.34], [7.16, 1.38, 7.06], [4.77, 2.76, 7.6], [4.78, 0.0, 9.9], [7.16, 1.38, 12.08], [4.78, 2.76, 12.96], [7.16, 1.38, 14.98], [4.78, 2.76, 15.86], [4.78, 0.0, 18.04], [7.16, 1.38, 20.23], [4.78, 2.76, 21.11], [7.16, 1.38, 23.13], [4.78, 2.76, 24.0], [-0.0, 8.27, 26.09], [7.11, 1.35, 28.47], [4.77, 2.97, 29.34], [4.77, 5.52, 7.06], [2.39, 6.89, 7.6], [2.39, 4.14, 9.9], [4.78, 5.51, 12.08], [2.39, 6.89, 12.96], [4.78, 5.51, 14.98], [2.39, 6.89, 15.86], [2.39, 4.14, 18.04], [4.78, 5.51, 20.23], [2.39, 6.89, 21.11], [4.78, 5.51, 23.13], [2.39, 6.89, 24.0], [2.38, 4.13, 26.2], [4.77, 5.51, 28.23], [2.57, 6.78, 29.33], [4.54, 2.62, 50.54], [-2.44, 7.06, 50.54], [0.13, 2.61, 50.54], [7.11, 4.1, 50.5], [0.12, 8.14, 50.54], [2.33, 4.31, 50.54], [4.55, 8.13, 50.54], [7.12, 4.11, 47.64], [-0.04, 8.24, 47.71], [2.34, 4.12, 47.7], [4.72, 8.24, 47.7], [-0.05, 5.48, 46.84], [7.12, 1.35, 46.84], [4.73, 5.48, 46.84], [2.34, 1.35, 46.84], [-0.05, 5.48, 44.01], [7.11, 1.35, 44.01], [4.73, 5.48, 44.01], [2.34, 1.35, 44.01], [2.34, 6.86, 43.18], [-0.05, 2.73, 43.18], [-2.44, 6.86, 43.18], [4.73, 2.73, 43.18], [2.34, 6.86, 40.34], [-0.05, 2.73, 40.34], [-2.44, 6.86, 40.34], [4.73, 2.73, 40.34], [4.73, 8.24, 39.51], [2.34, 4.11, 39.51], [-0.05, 8.24, 39.51], [7.12, 4.11, 39.51], [4.73, 8.24, 36.67], [2.34, 4.1, 36.67], [-0.05, 8.24, 36.67], [7.11, 4.1, 36.67], [2.34, 1.34, 35.86], [4.73, 5.48, 35.86], [7.11, 1.34, 35.86], [-0.05, 5.49, 35.86], [2.34, 1.36, 33.02], [4.72, 5.5, 33.03], [7.11, 1.36, 33.02], [-0.06, 5.5, 33.02], [4.73, 2.74, 32.17], [-2.44, 6.87, 32.17], [-0.05, 2.74, 32.27], [2.33, 6.88, 32.17], [-0.0, 8.27, 29.65]], "largest_force_eV_per_A": 0.043}, "notes_on_the_results": {"warnings": ["CdTe's bare levels, and so the dipole, are those of its partly filled plane, and may be far from a real surface's. So may the line-up, where the crystals hardly bond.", "The joined cell has rearranged, moving an atom of Cd in CdTe by 2.8 Å, and another search could end elsewhere.", "The crystals have begun to react or mix, and the values include that. These atoms have lost at least half of their shortest bonds to their own crystal, and are bonded to the other: 1 Cd of CdTe (from Te to Sb).", "Alone, the slab of CdTe has rearranged, moving an atom of Cd by 3.4 Å. Its bare levels are that slab's, and the work is measured against it."]}, "run_times": ["structure search with the learned potential PET-MAD and D3 (108 atoms): 225 s on 16 vCPUs (AMD EPYC).", "r²SCAN+rVV10 potentials and edges of a bulk crystal in our DFT code, 2 runs (2 to 5 atoms): 4 to 6 s each on 16 vCPUs (AMD EPYC).", "HSE06 band edges of a bulk crystal in our DFT code, 2 runs (2 to 5 atoms): 8 to 9 s each on 16 vCPUs (AMD EPYC).", "r²SCAN+rVV10 relaxation of a slab in our DFT code, 5 runs (48 to 108 atoms): 42 to 389 s each on 16 vCPUs (AMD EPYC).", "r²SCAN+rVV10 single point of a slab in our DFT code, 5 runs (48 to 108 atoms): 110 to 692 s each on 16 vCPUs (AMD EPYC)."]}